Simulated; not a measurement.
{"series": "Reactions at a model of a pair of neighbouring silanols (silica, as HOSiH2OSiH2OH), at its H–OSiH2OSiH2OH: oxidative addition", "what_changes": "the molecule", "about": "These values are gathered from the members' own records, and the series may have further members that aren't given here. A pair of members is compared in the methods that have both. The methods disagree on it if two put it in opposite orders, each by more than any stated margin, and it's otherwise too close to tell if one is within that margin. Signs are counted likewise. A percentage is null where the mean size is within the margin. Agreement between methods doesn't show that they're right.", "quantities": [{"quantity": "the reaction's enthalpy at 298 K, in kJ/mol", "methods_and_checks": ["Single points in def2-TZVPD in PySCF, on ωB97X-D3(BJ) structures (or in a few cases ωB97X-V's) that the learned potential OrbMol-v2 proposed, with harmonic thermal terms. Each is one reaction of free molecules in the gas, which was listed by rule, and the pair may react faster in another way. Against measurements on small molecules, ωB97M-V missed three of our five marks. Its reaction enthalpies are off by 7 kJ/mol on average (8%) in 27 cases with no transition metal, which passed, and by 20 (24%) in 14 with one, which missed. Its 16 rates of abstraction are off threefold on average, which passed. Its 12 other rates are off twentyfold, and their changes between like cases by 106%, which missed. The worst are its only two of transition metals: Ti(NMe2)4 with NH3 is ten million times too slow, for no known reason, and Fe(CO)4 with H2, which changes spin, 20,000 times too fast. Its 20 activation energies are off by 7 kJ/mol (42%), which missed. In that order CCSD(T), which lacks that Ti case, is off by 6%, 16%, elevenfold, eightfold and 21%. Four more cases have no calculated rate. Nearly all the rates are of silanes and germanes, and none is of Mo, W, Ru, Rh or Ir, nor of an exchange between centres, a silylation, an addition to an oxo or a transfer of O. The second reactant is a small molecule that stands for one site of a surface, and its other groups only cap the bonds that would go on into the solid. It's free in the gas, so it lacks the solid's stiffness, crowding and neighbouring sites, and a cap that bends round and binds can set a value or a trend. Each molecule is taken as a monomer, though some dimerise, as many of Al's do. No site's model was checked against a measurement on a surface. So a small difference between two sites may be chance."], "members": [{"member": "CoCp(CO) + HOSiH2OSiH2OH → CoH(OSiH2OSiH2OH)Cp(CO) (Cp is cyclopentadienyl, C5H5) (CoCp(CO) as a triplet)", "note": "CoCp(CO) is a fragment of the precursor CoCp(CO)2, and the cost of making it is left out. Its own record has doubts.", "ωB97M-V": 5.8, "PW6B95-D3(BJ)": 16.9, "PBE0-D3(BJ)": 20.1, "r²SCAN-D4": -35.1}, {"member": "Mo(CO)5 + HOSiH2OSiH2OH → MoH(OSiH2OSiH2OH)(CO)5", "note": "Mo(CO)5 is a fragment of the precursor Mo(CO)6, and the cost of making it is left out. Its own record has doubts.", "ωB97M-V": -30.4, "PW6B95-D3(BJ)": -6.9, "PBE0-D3(BJ)": -2.6, "r²SCAN-D4": -9.2}, {"member": "Mo(MeCp)(CO)(NO) + HOSiH2OSiH2OH → MoH(OSiH2OSiH2OH)(MeCp)(CO)(NO) (MeCp is methylcyclopentadienyl, C6H7)", "note": "Mo(MeCp)(CO)(NO) is a fragment of the precursor Mo(MeCp)(CO)2(NO), and the cost of making it is left out. Its own record has doubts.", "ωB97M-V": -135.3, "PW6B95-D3(BJ)": -127.2, "PBE0-D3(BJ)": -128.2, "r²SCAN-D4": -142.8}, {"member": "Mo(cyclo[CH2CHCHCHCHCHCH])(CO)2 + HOSiH2OSiH2OH → MoH(cyclo[CH2CHCHCHCHCHCH])(OSiH2OSiH2OH)(CO)2", "note": "Mo(cyclo[CH2CHCHCHCHCHCH])(CO)2 is a fragment of the precursor Mo(cyclo[CH2CHCHCHCHCHCH])(CO)3, and the cost of making it is left out. Its own record has doubts.", "ωB97M-V": -92.8, "PW6B95-D3(BJ)": -75.3, "PBE0-D3(BJ)": -72.4, "r²SCAN-D4": -82.3}, {"member": "MoCp2 + HOSiH2OSiH2OH → MoH(OSiH2OSiH2OH)Cp2 (Cp is cyclopentadienyl, C5H5) (MoCp2 as a triplet)", "note": "MoCp2 is a fragment of the precursor MoH2Cp2, and the cost of making it is left out. Its own record has doubts.", "ωB97M-V": -122.0, "PW6B95-D3(BJ)": -133.7, "PBE0-D3(BJ)": -125.5, "r²SCAN-D4": -145.6}, {"member": "Ru(C2H5)Cp(CO) + HOSiH2OSiH2OH → RuH(OSiH2OSiH2OH)(C2H5)Cp(CO) (Cp is cyclopentadienyl, C5H5)", "note": "Ru(C2H5)Cp(CO) is a fragment of the precursor Ru(C2H5)Cp(CO)2, and the cost of making it is left out. Its own record has doubts.", "ωB97M-V": 22.5, "PW6B95-D3(BJ)": 25.7, "PBE0-D3(BJ)": 24.8, "r²SCAN-D4": 2.5}, {"member": "Ru(chd)(CO)2 + HOSiH2OSiH2OH → RuH(OSiH2OSiH2OH)(chd)(CO)2 (chd is 1,3-cyclohexadiene, C6H8)", "note": "Ru(chd)(CO)2 is a fragment of the precursor Ru(chd)(CO)3, and the cost of making it is left out. In the product the new group has bent back and binds the metal again (Ru–O 2.18 Å, order 0.26), which lowers its enthalpy and entropy. A surface may not allow that, unless it's by a neighbouring group of the site itself.", "ωB97M-V": -72.8, "PW6B95-D3(BJ)": -58.9, "PBE0-D3(BJ)": -55.5, "r²SCAN-D4": -75.9}, {"member": "Ru(tmm)(CO)2 + HOSiH2OSiH2OH → RuH(OSiH2OSiH2OH)(tmm)(CO)2 (tmm is trimethylenemethane, C4H6)", "note": "Ru(tmm)(CO)2 is a fragment of the precursor Ru(tmm)(CO)3, and the cost of making it is left out. The pair has a bound form at -129 kJ/mol in ωB97M-V, far under both the free reactants and the products. Unless only a cap holds that, the molecule may stay on the site instead, or react in another way. In the product the new H bridges the metal and a ligand's carbon (C–H 1.50 Å, order 0.31), so it's no plain hydride. Its own record has other doubts.", "ωB97M-V": 41.8, "PW6B95-D3(BJ)": 45.5, "PBE0-D3(BJ)": 38.0, "r²SCAN-D4": 19.8}], "agreement": {"margin": 4.0, "all methods": {"on_each_member's_sign": {"agree": 5, "disagree": 1, "too_close_to_tell": 2}, "on_each_pair's_order": {"agree": 26, "disagree": 2}}, "PW6B95-D3(BJ) against ωB97M-V": {"on_each_member's_sign": {"agree": 8, "disagree": 0}, "on_each_pair's_order": {"agree": 27, "disagree": 1}, "mean_difference": 8.66, "mean_absolute_difference_as_percent_of_the_mean_size": 17.7, "mean_absolute_difference_in_changes_between_members_as_percent_of_their_mean_size": 15.3}, "PBE0-D3(BJ) against ωB97M-V": {"on_each_member's_sign": {"agree": 7, "disagree": 0, "too_close_to_tell": 1}, "on_each_pair's_order": {"agree": 27, "disagree": 0, "too_close_to_tell": 1}, "mean_difference": 10.2, "mean_absolute_difference_as_percent_of_the_mean_size": 18.4, "mean_absolute_difference_in_changes_between_members_as_percent_of_their_mean_size": 17.1}, "r²SCAN-D4 against ωB97M-V": {"on_each_member's_sign": {"agree": 6, "disagree": 1, "too_close_to_tell": 1}, "on_each_pair's_order": {"agree": 26, "disagree": 1, "too_close_to_tell": 1}, "mean_difference": -10.7, "mean_absolute_difference_as_percent_of_the_mean_size": 28.4, "mean_absolute_difference_in_changes_between_members_as_percent_of_their_mean_size": 29.3}}}, {"quantity": "the enthalpy of the fastest path's highest saddle over the free reactants at 298 K, in kJ/mol", "methods_and_checks": ["Single points in def2-TZVPD in PySCF, on ωB97X-D3(BJ) structures (or in a few cases ωB97X-V's) that the learned potential OrbMol-v2 proposed, with harmonic thermal terms. Each is one reaction of free molecules in the gas, which was listed by rule, and the pair may react faster in another way. Against measurements on small molecules, ωB97M-V missed three of our five marks. Its reaction enthalpies are off by 7 kJ/mol on average (8%) in 27 cases with no transition metal, which passed, and by 20 (24%) in 14 with one, which missed. Its 16 rates of abstraction are off threefold on average, which passed. Its 12 other rates are off twentyfold, and their changes between like cases by 106%, which missed. The worst are its only two of transition metals: Ti(NMe2)4 with NH3 is ten million times too slow, for no known reason, and Fe(CO)4 with H2, which changes spin, 20,000 times too fast. Its 20 activation energies are off by 7 kJ/mol (42%), which missed. In that order CCSD(T), which lacks that Ti case, is off by 6%, 16%, elevenfold, eightfold and 21%. Four more cases have no calculated rate. Nearly all the rates are of silanes and germanes, and none is of Mo, W, Ru, Rh or Ir, nor of an exchange between centres, a silylation, an addition to an oxo or a transfer of O. The second reactant is a small molecule that stands for one site of a surface, and its other groups only cap the bonds that would go on into the solid. It's free in the gas, so it lacks the solid's stiffness, crowding and neighbouring sites, and a cap that bends round and binds can set a value or a trend. Each molecule is taken as a monomer, though some dimerise, as many of Al's do. No site's model was checked against a measurement on a surface. So a small difference between two sites may be chance."], "members": [{"member": "CoCp(CO) + HOSiH2OSiH2OH → CoH(OSiH2OSiH2OH)Cp(CO) (Cp is cyclopentadienyl, C5H5) (CoCp(CO) as a triplet)", "note": "CoCp(CO) is a fragment of the precursor CoCp(CO)2, and the cost of making it is left out. The proton passes straight from the first OH. Its own record has other doubts.", "ωB97M-V": 80.4, "PW6B95-D3(BJ)": 83.5, "PBE0-D3(BJ)": 84.1, "r²SCAN-D4": 26.0}, {"member": "Mo(CO)5 + HOSiH2OSiH2OH → MoH(OSiH2OSiH2OH)(CO)5", "note": "Mo(CO)5 is a fragment of the precursor Mo(CO)6, and the cost of making it is left out. The proton passes straight from the first OH. Its own record has other doubts.", "ωB97M-V": 66.0, "PW6B95-D3(BJ)": 74.4, "PBE0-D3(BJ)": 74.0, "r²SCAN-D4": 60.9}, {"member": "Mo(MeCp)(CO)(NO) + HOSiH2OSiH2OH → MoH(OSiH2OSiH2OH)(MeCp)(CO)(NO) (MeCp is methylcyclopentadienyl, C6H7)", "note": "Mo(MeCp)(CO)(NO) is a fragment of the precursor Mo(MeCp)(CO)2(NO), and the cost of making it is left out. The proton passes straight from the first OH. Its own record has other doubts.", "ωB97M-V": -38.2, "PW6B95-D3(BJ)": -41.4, "PBE0-D3(BJ)": -52.3, "r²SCAN-D4": -66.3}, {"member": "Mo(cyclo[CH2CHCHCHCHCHCH])(CO)2 + HOSiH2OSiH2OH → MoH(cyclo[CH2CHCHCHCHCHCH])(OSiH2OSiH2OH)(CO)2", "note": "Mo(cyclo[CH2CHCHCHCHCHCH])(CO)2 is a fragment of the precursor Mo(cyclo[CH2CHCHCHCHCHCH])(CO)3, and the cost of making it is left out. The proton passes straight from the first OH. Its own record has other doubts.", "ωB97M-V": -11.2, "PW6B95-D3(BJ)": -10.1, "PBE0-D3(BJ)": -17.8, "r²SCAN-D4": -30.4}, {"member": "MoCp2 + HOSiH2OSiH2OH → MoH(OSiH2OSiH2OH)Cp2 (Cp is cyclopentadienyl, C5H5) (MoCp2 as a triplet)", "note": "MoCp2 is a fragment of the precursor MoH2Cp2, and the cost of making it is left out. The proton passes straight from the first OH. Its own record has other doubts.", "ωB97M-V": 11.3, "PW6B95-D3(BJ)": -5.3, "PBE0-D3(BJ)": 0.1, "r²SCAN-D4": -14.7}, {"member": "Ru(C2H5)Cp(CO) + HOSiH2OSiH2OH → RuH(OSiH2OSiH2OH)(C2H5)Cp(CO) (Cp is cyclopentadienyl, C5H5)", "note": "Ru(C2H5)Cp(CO) is a fragment of the precursor Ru(C2H5)Cp(CO)2, and the cost of making it is left out. The proton passes straight from the first OH. Its own record has other doubts.", "ωB97M-V": 72.1, "PW6B95-D3(BJ)": 72.0, "PBE0-D3(BJ)": 67.4, "r²SCAN-D4": 46.2}, {"member": "Ru(chd)(CO)2 + HOSiH2OSiH2OH → RuH(OSiH2OSiH2OH)(chd)(CO)2 (chd is 1,3-cyclohexadiene, C6H8)", "note": "Ru(chd)(CO)2 is a fragment of the precursor Ru(chd)(CO)3, and the cost of making it is left out. The proton passes straight from the first OH. ", "ωB97M-V": 61.4, "PW6B95-D3(BJ)": 72.4, "PBE0-D3(BJ)": 70.0, "r²SCAN-D4": 60.6}, {"member": "Ru(tmm)(CO)2 + HOSiH2OSiH2OH → RuH(OSiH2OSiH2OH)(tmm)(CO)2 (tmm is trimethylenemethane, C4H6)", "note": "Ru(tmm)(CO)2 is a fragment of the precursor Ru(tmm)(CO)3, and the cost of making it is left out. The proton passes straight from the first OH. Its own record has other doubts.", "ωB97M-V": 68.7, "PW6B95-D3(BJ)": 73.2, "PBE0-D3(BJ)": 66.8, "r²SCAN-D4": 51.9}], "agreement": {"margin": 4.0, "all methods": {"on_each_member's_sign": {"agree": 7, "disagree": 1}, "on_each_pair's_order": {"agree": 18, "disagree": 7, "too_close_to_tell": 3}}, "PW6B95-D3(BJ) against ωB97M-V": {"on_each_member's_sign": {"agree": 7, "disagree": 1}, "on_each_pair's_order": {"agree": 22, "disagree": 0, "too_close_to_tell": 6}, "mean_difference": 1.03, "mean_absolute_difference_as_percent_of_the_mean_size": 11.7, "mean_absolute_difference_in_changes_between_members_as_percent_of_their_mean_size": 18.8}, "PBE0-D3(BJ) against ωB97M-V": {"on_each_member's_sign": {"agree": 7, "disagree": 0, "too_close_to_tell": 1}, "on_each_pair's_order": {"agree": 22, "disagree": 1, "too_close_to_tell": 5}, "mean_difference": -2.28, "mean_absolute_difference_as_percent_of_the_mean_size": 14.4, "mean_absolute_difference_in_changes_between_members_as_percent_of_their_mean_size": 20.3}, "r²SCAN-D4 against ωB97M-V": {"on_each_member's_sign": {"agree": 7, "disagree": 1}, "on_each_pair's_order": {"agree": 18, "disagree": 7, "too_close_to_tell": 3}, "mean_difference": -22.0, "mean_absolute_difference_as_percent_of_the_mean_size": 43.1, "mean_absolute_difference_in_changes_between_members_as_percent_of_their_mean_size": 36.8}}}]}